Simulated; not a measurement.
{"material": "Pnma SrCaSi(100) on R-3m Bi₂Te₃(0001)", "family": "junctions of semiconductors and insulators", "design": {"substrate": "Bi2Te3", "film": "SrCaSi", "fit": 1}, "method": "One abrupt interface between two stoichiometric slabs in vacuum, at 0 K, with the film strained to the substrate. Indices are on the axes of each space group's standard setting. Each crystal was relaxed beforehand in r²SCAN+rVV10 in VASP. The learned potential PET-MAD ranked its faces and endings, and with D3 chose the arrangement, and but for magnetic metals and some other magnets set the film's thinning and inner displacements and each slab's far face, which DFT holds as they are. r²SCAN+rVV10 in our DFT code (PAW, 480 eV, dipole correction) relaxed up to 6 Å on each side of the interface, and the same atoms of each slab alone, for up to three pairs of endings. The values are those of the pair with the highest work of separation less the cost of its two cuts, which is the potential's less what the bare slabs gain in DFT. Band edges are those of the unstrained bulk crystals in HSE06, plus any spin–orbit shift, lined up by the atoms' potentials in each slab's middle, and followed to the interface along any field there. The spin–orbit shifts of Bi₂Te₃ are HSE06's own, on that build. They're how far the whole zone's edges move, against the mean potential, when the coupling is turned on. The spin–orbit shifts of SrCaSi are from r²SCAN in VASP.", "check_against_measurements": {"summary": "The valence offsets were compared with published measurements on 103 pairs, whatever face was measured, and the conduction offsets on 40, many of them derived from measured gaps. They were 0.91 and 0.93 eV off (root mean square). Half of the valence offsets were within 0.38 eV, but 19 missed by over 1 eV, and the worst by 3.9 eV. Sorted afterwards, those with a face that is said to be made neutral by a partly filled plane, or with a warning of a field, did no better than predicting no change, and those with a gap of over 6 eV were about 1.2 eV off. The work and the dipole are unchecked. About a fifth of the library was added after this comparison: most of its magnets, ordered alloys and semimetals, every crystal of over 24 atoms, and those with Pr, Nd or a noble gas.", "properties": {"valence offset": {"bar": "missed, with a mean error in a change of 0.92 eV, against a bar of 0.35 and 1.76 for predicting no change", "least_change_taken_as_resolved": "0.95 eV"}, "conduction offset": {"bar": "missed, with a mean error in a change of 0.70 eV, against a bar of 0.35 and 1.42 for predicting no change", "least_change_taken_as_resolved": "0.95 eV"}}}, "known_limit": "Our DFT code often warns that a k-mesh, which is shifted off Γ, lacks the crystal's symmetry. For 107 bulk crystals with that warning, the HSE06 gaps were within 0.1 eV of VASP's. Its effect on the slabs is untested.", "warnings": ["Nothing tests how far the two crystals would react in time, or whether this interface could be grown. Other faces, endings or oxygen contents can give very different values."], "caution": "Some of these results are doubtful; see the notes after them.", "substrate": {"formula": "Bi2Te3", "space_group": "R-3m", "lattice_lengths_A": [4.393, 4.393, 31.582], "face": "(0001)", "cells_in_the_ending": 1, "outer_planes_before_relaxing": "Te, Bi at 1.7 Å", "on_the_relaxed_bare_face": "each element's outermost atom lies at a depth of 0.0 Å for Te and 1.7 Å for Bi", "hse06_gap_eV": 0.08, "r2scan_rvv10_gap_without_spin_orbit_coupling_eV": 0.72, "spin_orbit_coupling_included": true, "bare_ionisation_energy_eV": 5.29, "bare_electron_affinity_eV": 5.21}, "film": {"formula": "SrCaSi", "space_group": "Pnma", "lattice_lengths_A": [8.066, 4.911, 9.105], "face": "(100)", "cells_in_the_ending": 1, "outer_planes_before_relaxing": "Sr, Ca at 1.0 Å, Si₂ at 1.8 Å, Ca at 2.7 Å", "on_the_relaxed_bare_face": "each element's outermost atom lies at a depth of 0.0 Å for Sr, 0.6 Å for Ca and 1.2 Å for Si", "note": "The lattice lengths are the unstrained crystal's, and the bare levels the strained film's.", "hse06_gap_eV": 0.83, "r2scan_rvv10_gap_without_spin_orbit_coupling_eV": 0.67, "spin_orbit_coupling_included": true, "bare_ionisation_energy_eV": 2.46, "bare_electron_affinity_eV": 1.63}, "fit": "3 cells of SrCaSi(100) on 8 of Bi₂Te₃(0001), with [001] along [1-210], in 133.7 Å² and 228 atoms; the film is strained by +3.3% and −3.5% in the plane and +0.4% along its normal", "values": {"valence_offset_eV": null, "conduction_offset_eV": null, "work_of_separation_J_per_m2": 0.86, "shortest_distance_across_A": 2.6, "interface_dipole_eV": null, "alignment": null}, "standard_errors": {"valence_offset_eV": null, "conduction_offset_eV": null, "interface_dipole_eV": null}, "definitions": {"valence_offset_eV": "The film's valence edge less the substrate's.", "conduction_offset_eV": "The film's conduction edge less the substrate's.", "work_of_separation_J_per_m2": "The energy to part the interface into two relaxed slabs, with the film still strained.", "shortest_distance_across_A": "The shortest distance between an atom of the substrate and one of the film.", "interface_dipole_eV": "How far joining raises the film's levels against the substrate's, from where a common vacuum level puts them.", "standard_errors": "Rough allowances for tied endings, a field in a slab, charge in r²SCAN's bands or a semimetal's gap on the k-mesh. They aren't statistical, and leave out the method's own error."}, "search": ["the learned potential PET-MAD, with D3's dispersion, relaxed 32 placings, and has a work of separation of 0.87 J/m² for this one", "Bi₂Te₃ ends, before relaxing and in one cell of its face, in Te, Bi at 1.7 Å", "SrCaSi ends, before relaxing and in one cell of its face, in Sr, Ca at 1.0 Å, Si₂ at 1.8 Å, Ca at 2.7 Å"], "other_endings": [], "bonding": "shortest distance across 2.60 Å (Si–Te, the film's atom first); contacts within 1.17 times their covalent radii and 0.7 Å of both atoms' shortest: Si–Te 0.7 per nm² at 2.60 Å, Ca–Te 3.0 per nm² at 3.14–3.32 Å, Sr–Te 6.0 per nm² at 3.20–3.62 Å, Sr–Bi 0.7 per nm² at 3.87 Å", "structure": {"cell_A": [[8.786, 0.0, 0.0], [0.0, 15.218, 0.0], [0.0, 0.0, 69.12]], "symbols": "Te Bi Te Bi Te Te Bi Te Bi Te Te Bi Te Bi Te Te Bi Te Bi Te Te Bi Te Bi Te Te Bi Te Bi Te Te Bi Te Bi Te Te Bi Te Bi Te Te Bi Te Bi Te Te Bi Te Bi Te Te Bi Te Bi Te Te Bi Te Bi Te Te Bi Te Bi Te Te Bi Te Bi Te Te Bi Te Bi Te Te Bi Te Bi Te Te Bi Te Bi Te Te Bi Te Bi Te Te Bi Te Bi Te Te Bi Te Bi Te Te Bi Te Bi Te Te Bi Te Bi Te Te Bi Te Bi Te Te Bi Te Bi Te Sr Ca Si Si Ca Sr Sr Ca Si Si Ca Sr Sr Ca Si Si Ca Sr Sr Ca Si Si Ca Sr Sr Ca Si Si Ca Sr Sr Ca Si Si Ca Sr Sr Ca Si Si Ca Sr Sr Ca Si Si Ca Sr Sr Ca Si Si Ca Sr Sr Ca Si Si Ca Sr Sr Ca Si Si Ca Sr Sr Ca Si Si Ca Sr Sr Ca Si Si Ca Sr Sr Ca Si Si Ca Sr Sr Ca Si Si Ca Sr Sr Ca Si Si Ca Sr Sr Ca Si Si Ca Sr Sr Ca Si Si Ca Sr", "substrate_atoms": 120, "positions_from_the_learned_potential_A": [[0.01, 0.0, 7.31], [2.2, 1.27, 9.02], [0.0, 2.54, 11.08], [0.0, 0.0, 13.12], [2.2, 1.27, 14.84], [0.0, 2.54, 17.85], [2.2, 3.8, 19.57], [2.2, 1.27, 21.61], [0.0, 2.54, 23.65], [2.2, 3.8, 25.36], [2.2, 1.27, 28.38], [8.79, 2.54, 30.1], [8.77, 0.01, 32.21], [2.07, 1.19, 34.24], [8.75, 2.45, 36.11], [4.4, 0.0, 7.31], [6.6, 1.27, 9.02], [4.4, 2.54, 11.08], [4.39, 0.0, 13.12], [6.59, 1.27, 14.84], [4.39, 2.54, 17.85], [6.59, 3.8, 19.57], [6.59, 1.27, 21.61], [4.39, 2.54, 23.65], [6.59, 3.8, 25.36], [6.59, 1.27, 28.38], [4.39, 2.54, 30.1], [4.37, 0.0, 32.21], [6.57, 1.27, 34.13], [4.32, 2.59, 35.92], [2.2, 3.81, 7.31], [4.4, 5.08, 9.02], [2.2, 6.34, 11.08], [2.2, 3.8, 13.12], [4.39, 5.07, 14.84], [2.2, 6.34, 17.85], [4.39, 7.61, 19.57], [4.39, 5.07, 21.61], [2.2, 6.34, 23.65], [4.39, 7.61, 25.36], [4.39, 5.07, 28.38], [2.2, 6.34, 30.1], [2.25, 3.76, 32.23], [4.46, 5.07, 34.08], [2.22, 6.36, 35.95], [0.01, 7.61, 7.31], [2.2, 8.88, 9.02], [0.0, 10.15, 11.08], [0.0, 7.61, 13.12], [2.2, 8.88, 14.84], [0.0, 10.15, 17.85], [2.2, 11.41, 19.57], [2.2, 8.88, 21.61], [0.0, 10.15, 23.65], [2.2, 11.41, 25.36], [2.2, 8.88, 28.38], [8.79, 10.15, 30.1], [8.78, 7.54, 32.23], [2.12, 8.89, 34.13], [8.72, 10.2, 36.03], [6.6, 3.81, 7.31], [0.01, 5.08, 9.02], [6.59, 6.34, 11.08], [6.59, 3.8, 13.12], [8.79, 5.07, 14.84], [6.59, 6.34, 17.85], [8.79, 7.61, 19.57], [8.79, 5.07, 21.61], [6.59, 6.34, 23.65], [8.79, 7.61, 25.36], [0.0, 5.07, 28.38], [6.59, 6.34, 30.1], [6.62, 3.8, 32.22], [0.09, 5.01, 34.18], [6.79, 6.45, 35.88], [4.4, 7.61, 7.31], [6.6, 8.88, 9.02], [4.4, 10.15, 11.08], [4.39, 7.61, 13.12], [6.59, 8.88, 14.84], [4.39, 10.15, 17.85], [6.59, 11.41, 19.57], [6.59, 8.88, 21.61], [4.39, 10.15, 23.65], [6.59, 11.41, 25.36], [6.59, 8.88, 28.38], [4.39, 10.15, 30.1], [4.38, 7.65, 32.23], [6.54, 8.94, 34.15], [4.32, 10.08, 35.9], [2.2, 11.42, 7.31], [4.4, 12.69, 9.02], [2.2, 13.95, 11.08], [2.2, 11.41, 13.12], [4.39, 12.68, 14.84], [2.2, 13.95, 17.85], [4.39, 15.22, 19.57], [4.39, 12.68, 21.61], [2.2, 13.95, 23.65], [4.39, 15.22, 25.36], [4.39, 12.68, 28.38], [2.2, 13.95, 30.1], [2.15, 11.42, 32.2], [4.38, 12.68, 34.16], [2.17, 13.87, 36.06], [6.6, 11.42, 7.31], [0.01, 12.69, 9.02], [6.59, 13.95, 11.08], [6.59, 11.41, 13.12], [8.79, 12.68, 14.84], [6.59, 13.95, 17.85], [8.79, 15.22, 19.57], [8.79, 12.68, 21.61], [6.59, 13.95, 23.65], [8.79, 15.22, 25.36], [0.0, 12.68, 28.38], [6.59, 13.95, 30.1], [6.57, 11.45, 32.2], [0.01, 12.66, 34.21], [6.53, 13.94, 35.93], [2.48, 13.91, 61.81], [7.58, 13.9, 61.14], [0.69, 11.36, 60.59], [4.98, 13.9, 59.91], [3.57, 11.37, 59.41], [6.97, 11.37, 58.42], [1.39, 13.9, 58.06], [4.86, 13.91, 56.94], [3.32, 11.37, 56.37], [7.71, 13.91, 56.03], [0.47, 11.35, 55.38], [5.77, 11.36, 54.34], [2.58, 13.89, 54.01], [7.88, 13.9, 52.97], [0.65, 11.35, 52.31], [5.04, 13.88, 51.98], [3.49, 11.36, 51.33], [6.98, 11.35, 50.29], [1.38, 13.9, 49.96], [4.87, 13.89, 48.92], [3.32, 11.37, 48.27], [7.71, 13.91, 47.93], [0.47, 11.35, 47.28], [5.77, 11.36, 46.24], [2.58, 13.89, 45.91], [7.88, 13.9, 44.87], [0.65, 11.35, 44.22], [5.04, 13.88, 43.88], [3.54, 11.32, 43.27], [7.0, 11.31, 42.06], [1.44, 13.84, 41.86], [4.85, 13.92, 40.81], [3.49, 11.38, 40.36], [7.81, 13.91, 39.87], [0.98, 11.4, 38.88], [6.08, 11.48, 38.29], [2.48, 8.83, 61.81], [7.58, 8.83, 61.14], [0.69, 6.29, 60.59], [4.98, 8.83, 59.91], [3.57, 6.29, 59.41], [6.97, 6.29, 58.42], [1.39, 8.83, 58.06], [4.86, 8.83, 56.94], [3.32, 6.3, 56.37], [7.71, 8.84, 56.03], [0.47, 6.28, 55.38], [5.77, 6.29, 54.34], [2.58, 8.82, 54.01], [7.88, 8.82, 52.97], [0.65, 6.27, 52.31], [5.04, 8.81, 51.98], [3.49, 6.29, 51.33], [6.98, 6.28, 50.29], [1.38, 8.82, 49.96], [4.87, 8.82, 48.92], [3.32, 6.3, 48.27], [7.71, 8.84, 47.93], [0.47, 6.28, 47.28], [5.77, 6.29, 46.24], [2.58, 8.82, 45.91], [7.88, 8.82, 44.87], [0.65, 6.27, 44.22], [5.04, 8.81, 43.88], [3.46, 6.27, 43.27], [7.08, 6.37, 42.0], [1.42, 8.82, 41.74], [4.75, 8.72, 40.54], [3.0, 6.24, 40.38], [7.69, 8.99, 39.9], [0.28, 6.44, 38.68], [4.74, 5.31, 38.03], [2.48, 3.76, 61.81], [7.58, 3.76, 61.14], [0.69, 1.22, 60.59], [4.98, 3.76, 59.91], [3.57, 1.22, 59.41], [6.97, 1.22, 58.42], [1.39, 3.76, 58.06], [4.86, 3.76, 56.94], [3.32, 1.22, 56.37], [7.71, 3.76, 56.03], [0.47, 1.21, 55.38], [5.77, 1.22, 54.34], [2.58, 3.74, 54.01], [7.88, 3.75, 52.97], [0.65, 1.2, 52.31], [5.04, 3.74, 51.98], [3.49, 1.21, 51.33], [6.98, 1.21, 50.29], [1.38, 3.75, 49.96], [4.87, 3.74, 48.92], [3.32, 1.22, 48.27], [7.71, 3.76, 47.93], [0.47, 1.21, 47.28], [5.77, 1.22, 46.24], [2.58, 3.74, 45.91], [7.88, 3.75, 44.87], [0.65, 1.2, 44.22], [5.04, 3.74, 43.88], [3.5, 1.22, 43.27], [7.09, 1.19, 42.04], [1.3, 3.69, 41.46], [4.78, 3.74, 41.01], [3.46, 1.23, 40.32], [7.44, 3.9, 39.79], [1.24, 0.52, 38.57], [6.15, 1.23, 38.32]], "relaxed_positions_A": [[0.01, 0.0, 7.31], [2.2, 1.27, 9.02], [0.0, 2.54, 11.08], [0.0, 0.0, 13.12], [2.2, 1.27, 14.84], [0.0, 2.54, 17.85], [2.2, 3.8, 19.57], [2.2, 1.27, 21.61], [0.0, 2.54, 23.65], [2.2, 3.8, 25.36], [2.2, 1.27, 28.38], [8.79, 2.54, 30.1], [8.77, 0.02, 32.18], [2.05, 1.39, 34.14], [9.13, 3.14, 38.01], [4.4, 0.0, 7.31], [6.6, 1.27, 9.02], [4.4, 2.54, 11.08], [4.39, 0.0, 13.12], [6.59, 1.27, 14.84], [4.39, 2.54, 17.85], [6.59, 3.8, 19.57], [6.59, 1.27, 21.61], [4.39, 2.54, 23.65], [6.59, 3.8, 25.36], [6.59, 1.27, 28.38], [4.39, 2.54, 30.1], [4.38, -0.05, 32.03], [6.61, 1.42, 34.14], [4.32, 2.62, 35.92], [2.2, 3.81, 7.31], [4.4, 5.08, 9.02], [2.2, 6.34, 11.08], [2.2, 3.8, 13.12], [4.39, 5.07, 14.84], [2.2, 6.34, 17.85], [4.39, 7.61, 19.57], [4.39, 5.07, 21.61], [2.2, 6.34, 23.65], [4.39, 7.61, 25.36], [4.39, 5.07, 28.38], [2.2, 6.34, 30.1], [2.23, 3.8, 32.13], [4.45, 5.1, 34.03], [2.18, 6.31, 35.8], [0.01, 7.61, 7.31], [2.2, 8.88, 9.02], [0.0, 10.15, 11.08], [0.0, 7.61, 13.12], [2.2, 8.88, 14.84], [0.0, 10.15, 17.85], [2.2, 11.41, 19.57], [2.2, 8.88, 21.61], [0.0, 10.15, 23.65], [2.2, 11.41, 25.36], [2.2, 8.88, 28.38], [8.79, 10.15, 30.1], [8.77, 7.62, 32.12], [2.08, 8.78, 34.12], [8.72, 10.16, 36.02], [6.6, 3.81, 7.31], [0.01, 5.08, 9.02], [6.59, 6.34, 11.08], [6.59, 3.8, 13.12], [8.79, 5.07, 14.84], [6.59, 6.34, 17.85], [8.79, 7.61, 19.57], [8.79, 5.07, 21.61], [6.59, 6.34, 23.65], [8.79, 7.61, 25.36], [0.0, 5.07, 28.38], [6.59, 6.34, 30.1], [6.59, 3.8, 32.13], [-0.05, 3.48, 35.06], [6.82, 6.34, 35.71], [4.4, 7.61, 7.31], [6.6, 8.88, 9.02], [4.4, 10.15, 11.08], [4.39, 7.61, 13.12], [6.59, 8.88, 14.84], [4.39, 10.15, 17.85], [6.59, 11.41, 19.57], [6.59, 8.88, 21.61], [4.39, 10.15, 23.65], [6.59, 11.41, 25.36], [6.59, 8.88, 28.38], [4.39, 10.15, 30.1], [4.37, 7.66, 32.22], [6.55, 8.86, 34.17], [4.31, 10.15, 35.81], [2.2, 11.42, 7.31], [4.4, 12.69, 9.02], [2.2, 13.95, 11.08], [2.2, 11.41, 13.12], [4.39, 12.68, 14.84], [2.2, 13.95, 17.85], [4.39, 15.22, 19.57], [4.39, 12.68, 21.61], [2.2, 13.95, 23.65], [4.39, 15.22, 25.36], [4.39, 12.68, 28.38], [2.2, 13.95, 30.1], [2.17, 11.43, 32.18], [4.44, 12.76, 34.06], [2.18, 13.93, 35.9], [6.6, 11.42, 7.31], [0.01, 12.69, 9.02], [6.59, 13.95, 11.08], [6.59, 11.41, 13.12], [8.79, 12.68, 14.84], [6.59, 13.95, 17.85], [8.79, 15.22, 19.57], [8.79, 12.68, 21.61], [6.59, 13.95, 23.65], [8.79, 15.22, 25.36], [0.0, 12.68, 28.38], [6.59, 13.95, 30.1], [6.58, 11.44, 32.17], [0.02, 12.67, 34.16], [6.6, 13.99, 35.94], [2.57, 13.89, 61.75], [7.68, 13.88, 61.07], [0.78, 11.34, 60.52], [5.07, 13.88, 59.84], [3.67, 11.35, 59.35], [7.07, 11.35, 58.36], [1.49, 13.88, 57.99], [4.96, 13.89, 56.88], [3.41, 11.35, 56.3], [7.8, 13.89, 55.96], [0.56, 11.34, 55.31], [5.86, 11.34, 54.27], [2.68, 13.87, 53.95], [7.98, 13.88, 52.9], [0.74, 11.33, 52.25], [5.13, 13.86, 51.92], [3.58, 11.34, 51.27], [7.07, 11.34, 50.22], [1.47, 13.88, 49.89], [4.96, 13.87, 48.86], [3.41, 11.35, 48.2], [7.8, 13.89, 47.87], [0.56, 11.34, 47.21], [5.86, 11.34, 46.18], [2.68, 13.87, 45.85], [7.98, 13.88, 44.81], [0.74, 11.33, 44.15], [5.13, 13.86, 43.82], [3.61, 11.31, 43.24], [7.03, 11.29, 42.02], [1.51, 13.81, 41.85], [4.92, 13.87, 40.71], [3.55, 11.34, 40.3], [7.86, 13.86, 39.8], [1.0, 11.33, 38.86], [6.13, 11.45, 38.19], [2.57, 8.81, 61.75], [7.68, 8.81, 61.07], [0.78, 6.27, 60.52], [5.07, 8.81, 59.84], [3.67, 6.28, 59.35], [7.07, 6.28, 58.36], [1.49, 8.81, 57.99], [4.96, 8.81, 56.88], [3.41, 6.28, 56.3], [7.8, 8.82, 55.96], [0.56, 6.26, 55.31], [5.86, 6.27, 54.27], [2.68, 8.8, 53.95], [7.98, 8.81, 52.9], [0.74, 6.25, 52.25], [5.13, 8.79, 51.92], [3.58, 6.27, 51.27], [7.07, 6.26, 50.22], [1.47, 8.81, 49.89], [4.96, 8.8, 48.86], [3.41, 6.28, 48.2], [7.8, 8.82, 47.87], [0.56, 6.26, 47.21], [5.86, 6.27, 46.18], [2.68, 8.8, 45.85], [7.98, 8.81, 44.81], [0.74, 6.25, 44.15], [5.13, 8.79, 43.82], [3.55, 6.23, 43.24], [7.15, 6.42, 41.99], [1.51, 8.81, 41.72], [4.8, 8.69, 40.41], [3.02, 6.22, 40.36], [7.77, 9.01, 39.84], [0.38, 6.52, 38.58], [4.64, 5.46, 37.88], [2.57, 3.74, 61.75], [7.68, 3.74, 61.07], [0.78, 1.2, 60.52], [5.07, 3.74, 59.84], [3.67, 1.2, 59.35], [7.07, 1.2, 58.36], [1.49, 3.74, 57.99], [4.96, 3.74, 56.88], [3.41, 1.21, 56.3], [7.8, 3.74, 55.96], [0.56, 1.19, 55.31], [5.86, 1.2, 54.27], [2.68, 3.73, 53.95], [7.98, 3.73, 52.9], [0.74, 1.18, 52.25], [5.13, 3.72, 51.92], [3.58, 1.19, 51.27], [7.07, 1.19, 50.22], [1.47, 3.73, 49.89], [4.96, 3.72, 48.86], [3.41, 1.21, 48.2], [7.8, 3.74, 47.87], [0.56, 1.19, 47.21], [5.86, 1.2, 46.18], [2.68, 3.73, 45.85], [7.98, 3.73, 44.81], [0.74, 1.18, 44.15], [5.13, 3.72, 43.82], [3.56, 1.21, 43.22], [7.07, 1.12, 42.08], [1.32, 3.64, 41.42], [4.76, 3.73, 40.92], [3.55, 1.17, 40.29], [7.34, 4.02, 39.68], [1.41, 0.22, 38.55], [6.22, 1.23, 38.3]], "largest_force_eV_per_A": 0.026}, "notes_on_the_results": {"warnings": ["Spin–orbit coupling may close or invert Bi₂Te₃'s gap, so its edges may be out by a few tenths of an eV.", "The joined cell has rearranged, moving an atom of Te in Bi₂Te₃ by 2.2 Å and an atom of Sr in SrCaSi by 1.5 Å, and another search could end elsewhere.", "The crystals have begun to react or mix, and the values include that. These atoms have lost at least half of their shortest bonds to their own crystal, and are bonded to the other: 1 Te of Bi₂Te₃ (from Bi to Si).", "The comparison with measurements had no search of the whole zone, and took every spin–orbit shift from r²SCAN, so it doesn't test how the edges of Bi₂Te₃ are found here."], "why_null": "Values of valence_offset_eV, conduction_offset_eV, interface_dipole_eV and alignment that aren't known to be sound are left out."}, "run_times": ["structure search with the learned potential PET-MAD and D3 (228 atoms): 297 s on 16 vCPUs (AMD EPYC).", "r²SCAN+rVV10 potentials and edges of a bulk crystal in our DFT code, 2 runs (5 to 12 atoms): 6 to 7 s each on 16 vCPUs (AMD EPYC).", "HSE06 band edges of a bulk crystal in our DFT code, 2 runs (5 to 12 atoms): 9 to 10 s each on 16 vCPUs (AMD EPYC).", "r²SCAN+rVV10 relaxation of a slab in our DFT code, 4 runs (108 to 228 atoms): 104 to 3,770 s each on 16 vCPUs (Intel Xeon).", "r²SCAN+rVV10 single point of a slab in our DFT code (228 atoms): 730 s on 60 vCPUs (Intel Xeon).", "r²SCAN+rVV10 single point of a slab in our DFT code, 2 runs (108 to 120 atoms): 80 to 654 s each on 16 vCPUs (Intel Xeon).", "HSE06 band edges of Bi₂Te₃, at listed points and over the zone, in our DFT code (5 atoms): 14 s on 16 vCPUs (AMD EPYC).", "HSE06 band edges of Bi₂Te₃ over the zone, without and with spin–orbit coupling, each started from r²SCAN, in our DFT code (5 atoms): 174 s on 16 vCPUs (Intel Xeon).", "HSE06 band edges of SrCaSi, at listed points and over the zone, in our DFT code (12 atoms): 18 s on 16 vCPUs (AMD EPYC)."]}